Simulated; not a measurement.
{"formula": "NpSe2S", "space_group": "P2_1/m", "property": "effective masses", "method": {"name": "r²SCAN+rVV10 without spin–orbit coupling or phonons, as the bare bands' conductivity masses, averaged over each edge's carriers at 300 K", "program": "The DFT code and BoltzTraP2 26.3.1", "known_error": "We have no test on magnets or on bands as narrow as its electrons', whose masses depend strongly on the functional, and whose real carriers often hop as small polarons."}, "notes": ["The layers lie in the ab plane.", "A carrier's mass is the harmonic mean over directions.", "The distance to the next band is the least at one k-point, among the states within 0.1 eV of the edge.", "The moments are held in their order, which a real crystal may have lost at 300 K. Another order, even of nearly the same energy, can halve or double a heavy mass.", "Values are capped at 50 mₑ. A heavier mass is only rough, and the interpolation's noise can make it far too light.", "In reality an actinide's 5f bands are much changed by spin–orbit coupling and by correlation, which are left out, so the figures for any edge that is made of them are only a rough guide.", "The remaining notes are on the crystal's structure and ground state.", "A partly filled 5f shell has several states in r²SCAN, and a calculation can end in one that is up to 0.1 eV per atom above the lowest, with another gap and another ranking of the magnetic orders.", "The ground state's moments on neptunium are the spins alone, without the orbital moments that spin–orbit coupling brings. The real moments on neptunium, and their order, may be quite different, or they may vanish.", "r²SCAN puts the filled 5f levels of neptunium too high and the empty ones too low, so the real gap may be much wider than r²SCAN's.", "With spin–orbit coupling a gap in r²SCAN+rVV10 is usually too narrow, so it needn't be nearer the real one than the gap without.", "r²SCAN+rVV10 can choose the wrong magnetic order, or give one to a crystal that really has none."], "caution": "Some of these results are doubtful; see the notes after them.", "structure": {"cell": {"a": 5.441, "b": 4.057, "c": 9.344, "beta": 97.33}, "sites": [["Np", "2e", 0.2186, 0.25, 0.3551], ["Se", "2e", 0.0467, 0.25, 0.8239], ["Se", "2e", 0.6222, 0.25, 0.8396], ["S", "2e", 0.7359, 0.25, 0.4446]], "relaxed_in": "r²SCAN+rVV10", "starting_structure": "a guess, made by putting other elements into another crystal's structure, and relaxing or resizing it with learned potentials"}, "values": {"electron_mass_mₑ": 8.8, "electron_masses_by_direction_mₑ": {"along b": 4.9, "along a": 7.3, "normal to the ab plane": "over 50"}, "electron_mass_within_layers_mₑ": 5.9, "electron_density_of_states_mass_mₑ": 10, "effective_density_of_conduction_states_at_300_K_per_cm3": 8.2e+20, "distance_to_the_next_conduction_band_of_its_spin_eV": 0.0, "hole_mass_mₑ": 0.38, "hole_masses_by_direction_mₑ": {"along b": 0.24, "along a": 0.28, "normal to the ab plane": "over 50"}, "hole_mass_within_layers_mₑ": 0.26, "hole_density_of_states_mass_mₑ": 0.64, "effective_density_of_valence_states_at_300_K_per_cm3": 1.3e+19, "distance_to_the_next_valence_band_of_its_spin_eV": 0.52}, "ground_state": {"method": "r²SCAN+rVV10", "program": "dft", "energy_above_hull_meV_per_atom": 1, "magnetic_order": "antiferromagnetic", "kind_of_order_is_decided_in_this_method": false}, "notes_on_the_results": {"notes": ["Spin–orbit coupling, which is left out, takes much of r²SCAN+rVV10's gap, so the real masses may be far from these, and even several times lighter.", "Electrons: 4.94 mₑ along b, 7.34 along a and over 2200 normal to the ab plane, with a harmonic mean of 8.84. Within the layers the mass runs from 4.94 mₑ along b to 7.34 along a, with a harmonic mean of 5.90. Their density-of-states mass, with all bands and valleys, is 10.2 mₑ. At the edge's own wavevector, the next band of its spin lies 0.01 eV higher. Among the states within 0.1 eV of the edge, that vertical distance falls to zero.", "Holes: 0.24 mₑ along b, 0.28 along a and 7900 normal to the ab plane, with a harmonic mean of 0.38. Within the layers the mass runs from 0.24 mₑ along b to 0.28 along a, with a harmonic mean of 0.26. Their density-of-states mass, with all bands and valleys, is 0.64 mₑ. At the edge's own wavevector, the next band of its spin lies 0.61 eV lower. Among the states within 0.1 eV of the edge, that vertical distance falls to about 0.52 eV.", "HSE06 puts a band edge in another valley, so the masses may differ from these.", "The gap of these bands, 0.11 eV, is well under HSE06's, 1.33, so a light band's mass is probably too light.", "The magnetic cell is twice as large as the crystal's primitive cell. That folds the bands, so the next band can be the same one, brought from another wavevector.", "The remaining notes are on the crystal's structure and ground state.", "The magnetic order is undecided, since the lowest states are too close to rank with confidence."]}, "run_times": {"this_property": ["r²SCAN+rVV10 single point with band energies, 7 runs (16 atoms, 224 k-points, spin-polarised): from 2.4 min (bands at 275 k-points) to 6.2 min (bands at 320 k-points) on 16 vCPUs, summing to 32 min.", "BoltzTraP2, band interpolation and Boltzmann transport (16 atoms, 10 bands, 797 irreducible k-points): 25 s on 4 vCPUs (AMD EPYC).", "Together these used 8.6 vCPU-hours."]}}